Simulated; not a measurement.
{"series": "Pairs of O on a site of N with a defect on a site of Ga in wurtzite GaN, at the charge +2", "what_changes": "the partner", "about": "These values are gathered from the members' own records, and the series may have further members that aren't given here. A pair of members is compared in the methods that have both. The methods disagree on it if two put it in opposite orders, each by more than any stated margin, and it's otherwise too close to tell if one is within that margin. Signs are counted likewise. A percentage is null where the mean size is within the margin. Agreement between methods doesn't show that they're right.", "quantities": [{"quantity": "the relaxation volume with the Fermi level tied to the conduction band's edge, in Å³", "methods_and_checks": ["Plane-wave PAW DFT, from supercells' stresses, with each method on its own lattice. Against measurements, and as a share of their mean size, HSE06 missed the volumes of 12 dopants in Si, Ge, GaAs and diamond by 20% on average, the pressure shifts of 16 levels in Si, Ge, GaAs and InP by 19%, and the traceless dipoles of 6 defects in Si and diamond by 26%, with every clear sign right. Most of those levels' shifts are largely the band's own. No other host was checked, and so no oxide or nitride."], "members": [{"member": "Ge on a site of Ga", "note": "In the search this pair lay above its separated parts at every Fermi level, so it isn't bound, and would last only while they can't move.", "HSE06": 13.5, "DD-r²SCAN": 13.1, "r²SCAN": 13.2}, {"member": "Mn on a site of Ga", "note": "In the search this pair lay above its separated parts at every Fermi level, so it isn't bound, and would last only while they can't move.", "HSE06": 13.9, "DD-r²SCAN": 13.7, "r²SCAN": 13.3}, {"member": "Sn on a site of Ga", "note": "In the search this pair lay above its separated parts at every Fermi level, so it isn't bound, and would last only while they can't move.", "HSE06": 20.5, "DD-r²SCAN": 20.1, "r²SCAN": 20.3}], "agreement": {"margin": 0.7, "all methods": {"on_each_member's_sign": {"agree": 3, "disagree": 0}, "on_each_pair's_order": {"agree": 2, "disagree": 0, "too_close_to_tell": 1}}, "DD-r²SCAN against HSE06": {"on_each_member's_sign": {"agree": 3, "disagree": 0}, "on_each_pair's_order": {"agree": 2, "disagree": 0, "too_close_to_tell": 1}, "mean_difference": -0.333, "mean_absolute_difference_as_percent_of_the_mean_size": 2.1, "mean_absolute_difference_in_changes_between_members_as_percent_of_their_mean_size": 2.9}, "r²SCAN against HSE06": {"on_each_member's_sign": {"agree": 3, "disagree": 0}, "on_each_pair's_order": {"agree": 2, "disagree": 0, "too_close_to_tell": 1}, "mean_difference": -0.367, "mean_absolute_difference_as_percent_of_the_mean_size": 2.3, "mean_absolute_difference_in_changes_between_members_as_percent_of_their_mean_size": 5.7}}}]}